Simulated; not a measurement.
{"title": "Au dissolved in IrAl", "series": ["Au in intermetallic compounds, on a host atom's site", "Guests in IrAl, on the Al site", "Guests in IrAl, on the Ir site"], "method": "Plane-wave PAW DFT in our DFT code, in a neutral periodic cell of the ideal crystal, of fixed size, at 0 K, with no zero-point energy or spin–orbit coupling. The learned potential PET-OMat-S 1.0 proposed starting structures, and gives none of the values. r²SCAN relaxed them with quicker settings: a 2×2×2 k-mesh, a smearing of 0.2 eV, coarser grids, larger cores for a host's late metals, and plane waves that fade out around 390 eV. r²SCAN's energies are single points at those structures, on a 5×5×5 mesh (interpolated from a coarser one) with that cutoff at 570 eV and a search for lower electronic and magnetic states, and are extrapolated from a smearing of 0.1 eV to none. PBEsol, RPBE and optB86b-vdW gave single points on the coarse mesh, with spin only where r²SCAN has moments and with those structures stretched to each one's own lattice, and take r²SCAN's correction for the mesh.", "definitions": "A solution energy is that of putting one guest atom in the crystal, and is positive where that costs energy. The guest comes from face-centred cubic Au. A removed host atom joins its own pure element (face-centred cubic Ir; face-centred cubic Al), so energies for different sites aren't for one equilibrium. A relaxation volume is by how much the defect would swell a free crystal, from the cell's pressure. The strain energy is roughly what that swelling would take off the solution energy, and hasn't been taken off.", "known_errors": "These solution energies haven't been checked against measurements. In tests, a final mesh 1.6 times as dense moved 9 solution energies by 0.03 eV on average (0.9% of their size, and 0.06 eV at most). Cells of twice the size moved 15 solution energies by 0.05 eV on average (1.4% of their size, and 0.19 eV at most). VASP in our DFT code's place moved 9 solution energies by 0.01 eV on average (0.3% of their size, and 0.03 eV at most).", "doubts": ["Some of these results are doubtful; see the notes after them."], "host": {"name": "IrAl", "structure": "CsCl type", "space_group": "Pm-3m (221)", "r²SCAN lattice constants, Å": [2.994, 2.994, 2.994], "r²SCAN bulk modulus, GPa": 250, "supercell": "108 sites, at least 12.7 Å from their images", "formation energy, eV per atom": {"r²SCAN": -1.04, "PBEsol": -0.93, "RPBE": -0.92, "optB86b-vdW": -0.93}, "r²SCAN mean Bader charges, e": {"Ir": -2.33, "Al": 2.33}}, "sites": {"on the Ir site": {"solution energy, eV": {"against pure Ir": {"r²SCAN": 2.36, "PBEsol": 1.99, "RPBE": 2.07, "optB86b-vdW": 2.06}}, "agreement": "r²SCAN, PBEsol, RPBE and optB86b-vdW put it from 1.99 to 2.36 eV, a spread of 16% of r²SCAN's value.", "in r²SCAN": {"guest's nearest atoms' distances, Å": {"Al": [2.62, 2.62, 2.62, 2.62, 2.62, 2.62, 2.62, 2.62], "Ir": [3.03, 3.03, 3.03, 3.03, 3.03, 3.03]}, "guest's Bader charge, e": -1.72, "guest's Bader volume, Å³": 21.4, "guest's moment, μB": 0.0, "relaxation volume, Å³": 5.0, "those distances in the perfect crystal, Å": {"Al": [2.59, 2.59, 2.59, 2.59, 2.59, 2.59, 2.59, 2.59], "Ir": [2.99, 2.99, 2.99, 2.99, 2.99, 2.99]}, "guest's distance from the site, Å": 0.0, "largest move of a host atom, Å": 0.04, "strain energy of the fixed cell, eV": 0.01, "atoms around the guest (x y z from it, Å)": "Al -1.51 -1.51 1.51; Al -1.51 -1.51 -1.51; Al 1.51 -1.51 -1.51; Al 1.51 -1.51 1.51; Al -1.51 1.51 -1.51; Al -1.51 1.51 1.51; Al 1.51 1.51 1.51; Al 1.51 1.51 -1.51; Ir 0.00 0.00 3.03; Ir 0.00 0.00 -3.03; Ir 0.00 -3.03 0.00; Ir -3.03 0.00 0.00; Ir 3.03 0.00 0.00; Ir 0.00 3.03 0.00"}}, "on the Al site": {"solution energy, eV": {"against pure Al": {"r²SCAN": 3.15, "PBEsol": 2.78, "RPBE": 2.73, "optB86b-vdW": 2.72}}, "agreement": "r²SCAN, PBEsol, RPBE and optB86b-vdW put it from 2.72 to 3.15 eV, a spread of 14% of r²SCAN's value.", "in r²SCAN": {"guest's nearest atoms' distances, Å": {"Ir": [2.7, 2.7, 2.7, 2.7, 2.7, 2.7, 2.7, 2.7], "Al": [2.96, 2.96, 2.96, 2.97, 2.97, 2.97]}, "guest's Bader charge, e": -0.37, "guest's Bader volume, Å³": 15.6, "guest's moment, μB": 0.0, "relaxation volume, Å³": 6.1, "those distances in the perfect crystal, Å": {"Ir": [2.59, 2.59, 2.59, 2.59, 2.59, 2.59, 2.59, 2.59], "Al": [2.99, 2.99, 2.99, 2.99, 2.99, 2.99]}, "guest's distance from the site, Å": 0.0, "largest move of a host atom, Å": 0.11, "strain energy of the fixed cell, eV": 0.02, "atoms around the guest (x y z from it, Å)": "Ir 1.56 1.56 -1.56; Ir 1.56 1.56 1.56; Ir -1.56 1.56 1.56; Ir 1.56 -1.56 1.56; Ir -1.56 1.56 -1.56; Ir 1.56 -1.56 -1.56; Ir -1.56 -1.56 1.56; Ir -1.56 -1.56 -1.56; Al 0.00 0.00 2.96; Al 0.00 0.00 -2.96; Al 2.96 0.00 0.00; Al 0.00 2.97 0.00; Al -2.97 0.00 0.00; Al 0.00 -2.97 0.00"}}}, "notes_on_the_results": {"doubts": ["In r²SCAN this ideal crystal would gain by forming vacancies at any chemical potentials, so a real one probably differs from it, and nothing is given for an equilibrium.", "In r²SCAN the guest and a vacancy on the Al sites still repel by 0.28 eV when 5.19 Å apart. If that comes from the cell's size, that site's solution, binding and activation energies are off by up to as much."]}, "run_times": ["r²SCAN relaxation of the perfect supercell, in our DFT code (108 atoms): 48 s on 16 vCPUs (AMD EPYC).", "r²SCAN single points at the full cutoff, on the fine mesh with a search for lower electronic states, and on the coarse mesh, in our DFT code, 3 runs (108 atoms): 35 to 42 s each on one H100.", "single points in PBEsol, RPBE, optB86b-vdW, in our DFT code, 3 runs (108 atoms): 10 to 11 s each on one H100.", "relaxations of a reference crystal or molecule in each functional, in our DFT code, 8 runs (1 to 2 atoms): 6 to 31 s each on 8 vCPUs (AMD EPYC, Intel Xeon).", "a search for single sites' forms with the learned potential PET-OMat-S 1.0, which only proposes structures, 2 runs (108 atoms): 63 to 72 s each on 4 vCPUs (AMD EPYC).", "r²SCAN relaxations of one site, in our DFT code, 2 runs (108 atoms): 50 to 62 s each on 8 vCPUs (AMD EPYC 9755)."]}